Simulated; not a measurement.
{"series": "Adsorption of chlorinating gases on hydroxylated wurtzite ZnO(10-10), with 3.0 terminal OH, 3.0 bridging OH and 3.0 H₂O per nm²", "what_changes": "the gas", "about": "These values are gathered from the members' own records, and the series may have further members that aren't given here. A pair of members is compared in the methods that have both. The methods disagree on it if two put it in opposite orders, each by more than any stated margin, and it's otherwise too close to tell if one is within that margin. Signs are counted likewise. A percentage is null where the mean size is within the margin. Agreement between methods doesn't show that they're right.", "quantities": [{"quantity": "adsorption energy, in eV", "methods_and_checks": ["Plane-wave PAW DFT, with one adsorbate in a periodic slab's cell. A learned potential proposed the poses, r²SCAN+rVV10 relaxed the best, and the other functionals took its lowest structure, which they relaxed again on metals and left as it was elsewhere, so another form may be lower in them. Each value is for the lowest structure found in which the adsorbate stays whole, counted from the clean slab and the free adsorbate, and is negative for binding. A member that reacted in every start, or in effect in its lowest structure, is missing. Reactions weren't searched for and no barrier was calculated, so a member with no remark on a lower product may be only metastable too. Members can also differ in their cell, as each one's coverage shows, and unlike surfaces in their slab's thickness and in how fully they're ended."], "members": [{"member": "HCl", "note": "0.7 per nm²; hydrogen-bonded; the search also met a lower product of a reaction, at -1.22 eV in r²SCAN+rVV10; its class is unchecked against measurements", "r²SCAN+rVV10": -0.49, "rev-vdW-DF2": -0.45, "RPBE-D3": -0.45, "HSE06-D3": -0.48, "ωB97M-V": -0.37}, {"member": "Cl2", "note": "0.7 per nm²; Cl partly bonded to the surface's O at 2.26 Å, hydrogen-bonded; its class is unchecked against measurements", "r²SCAN+rVV10": -0.51, "rev-vdW-DF2": -0.43, "RPBE-D3": -0.29, "HSE06-D3": -0.34, "ωB97M-V": -0.13}, {"member": "BCl3", "note": "0.7 per nm²; B bonded to the surface's O at 1.42 Å, hydrogen-bonded, with 1 O–H bond of the slab opened; the search also met a lower product of a reaction, at -1.99 eV in r²SCAN+rVV10; its class is unchecked against measurements", "r²SCAN+rVV10": -1.92, "rev-vdW-DF2": -1.63, "RPBE-D3": -1.56, "HSE06-D3": -1.98, "ωB97M-V": -1.96}], "agreement": {"margin": 0.05, "all methods": {"on_each_member's_sign": {"agree": 3, "disagree": 0}, "on_each_pair's_order": {"agree": 2, "disagree": 0, "too_close_to_tell": 1}}, "rev-vdW-DF2 against r²SCAN+rVV10": {"on_each_member's_sign": {"agree": 3, "disagree": 0}, "on_each_pair's_order": {"agree": 2, "disagree": 0, "too_close_to_tell": 1}, "mean_difference": 0.137, "mean_absolute_difference_as_percent_of_the_mean_size": 14.0, "mean_absolute_difference_in_changes_between_members_as_percent_of_their_mean_size": 17.5}, "RPBE-D3 against r²SCAN+rVV10": {"on_each_member's_sign": {"agree": 3, "disagree": 0}, "on_each_pair's_order": {"agree": 2, "disagree": 0, "too_close_to_tell": 1}, "mean_difference": 0.207, "mean_absolute_difference_as_percent_of_the_mean_size": 21.2, "mean_absolute_difference_in_changes_between_members_as_percent_of_their_mean_size": 22.4}, "HSE06-D3 against r²SCAN+rVV10": {"on_each_member's_sign": {"agree": 3, "disagree": 0}, "on_each_pair's_order": {"agree": 2, "disagree": 0, "too_close_to_tell": 1}, "mean_difference": 0.04, "mean_absolute_difference_as_percent_of_the_mean_size": 8.2, "mean_absolute_difference_in_changes_between_members_as_percent_of_their_mean_size": 16.1}, "ωB97M-V against r²SCAN+rVV10": {"on_each_member's_sign": {"agree": 3, "disagree": 0}, "on_each_pair's_order": {"agree": 2, "disagree": 0, "too_close_to_tell": 1}, "mean_difference": 0.153, "mean_absolute_difference_as_percent_of_the_mean_size": 18.5, "mean_absolute_difference_in_changes_between_members_as_percent_of_their_mean_size": 29.4}}}]}